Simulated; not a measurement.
{"material": "P4₂/mnm RuO₂(100) on F-43m BP(110)", "family": "metals on semiconductors and insulators", "design": {"substrate": "BP", "film": "RuO2", "fit": 1}, "method": "One abrupt interface between two stoichiometric slabs in vacuum, at 0 K, with the film strained to the substrate. Indices are on the axes of each space group's standard setting. Each crystal was relaxed beforehand in r²SCAN+rVV10 in VASP. The learned potential PET-MAD ranked its faces and endings, and with D3 chose the arrangement, and but for magnetic metals and some other magnets set the film's thinning and inner displacements and each slab's far face, which DFT holds as they are. r²SCAN+rVV10 in our DFT code (PAW, 480 eV, dipole correction) relaxed up to 6 Å on each side of the interface, and the same atoms of each slab alone, for up to three pairs of endings. The values are those of the pair with the highest work of separation less the cost of its two cuts, which is the potential's less what the bare slabs gain in DFT. Band edges are those of the unstrained bulk crystals in HSE06, plus any spin–orbit shift from r²SCAN in VASP, lined up by the atoms' potentials in each slab's middle, and followed to the interface along any field there.", "check_against_measurements": {"summary": "The barriers were compared with published measurements on 249 pairs, whatever face was measured and with a pair's two barriers related by its measured gap, and were 0.45 eV off for electrons and 0.53 for holes (root mean square), with the largest misses on wide gaps. Their differences between two substrates under one metal beat predicting none, though for electrons only narrowly without the gaps of over 5 eV, but those between two metals on one substrate didn't: they were 0.44 eV off against 0.38, though 70% of those measured at 0.2 eV or more had the right sign. The works were compared with those of 62 pairs, mostly from liquid drops on ceramics or glass and then raised by 28% (the median by which the solid metals' calculated surface energies exceed their liquids' measured surface tensions), and were 0.76 J/m² too high on average, most of all on nitrides, SiC and diamond, and their differences were worse than predicting none (1.04 against 0.54 J/m²). The dipole is unchecked. Where two metals' barriers were calculated to differ by 0.65 eV or more, the measured difference was typically a third of that, so a ranking of metals is the calculation's, and may not hold in real contacts. The 25 electron barriers that were calculated at 0.6 eV or less, with 1.5 eV or more for holes, were 0.5 eV too low on average. About a fifth of the library was added after this comparison: most of its magnets, ordered alloys and semimetals, every crystal of over 24 atoms, and those with Pr, Nd or a noble gas. Eleven electron barriers with those metals, seven of them Cr's, were then 0.77 eV off, or 0.43 without Cr on BN, which was 2.2 eV too low. Three more were stopped unfinished.", "properties": {"electron barrier": {"bar": "missed, with an error in a change of substrate of 0.63 eV, against a bar of 0.40 and 1.31 for predicting no change", "least_change_taken_as_resolved": "0.65 eV"}, "hole barrier": {"bar": "missed, with an error in a change of substrate of 0.80 eV, against a bar of 0.40 and 1.71 for predicting no change", "least_change_taken_as_resolved": "0.8 eV"}}, "failed": {"a barrier's change between two metals on one substrate": "an error of 0.44 eV, against a bar of 0.40 and 0.38 for predicting no change", "work of separation": "an error in a change of 1.04 J/m², against a bar of 0.45 and 0.54 for predicting no change"}}, "known_limit": "Against measurements of liquid metals on crystals with a gap, this method's works of separation did worse than predicting no change. They are those of ideal, clean faces, and can be many times the measured ones, above all on diamond, SiC and nitrides. Our DFT code often warns that a k-mesh, which is shifted off Γ, lacks the crystal's symmetry. For 107 bulk crystals with that warning, the HSE06 gaps were within 0.1 eV of VASP's. Its effect on the slabs is untested.", "warnings": ["Nothing tests how far the two crystals would react in time, or whether this interface could be grown. Other faces, endings or oxygen contents can give very different values."], "substrate": {"formula": "BP", "space_group": "F-43m", "lattice_lengths_A": [4.527, 4.527, 4.527], "face": "(110)", "cells_in_the_ending": 1, "outer_planes_before_relaxing": "BP, BP at 1.6 Å", "on_the_relaxed_bare_face": "each element's outermost atom lies at a depth of 0.0 Å for P and 0.5 Å for B", "hse06_gap_eV": 1.95, "r2scan_rvv10_gap_without_spin_orbit_coupling_eV": 1.38, "spin_orbit_coupling_included": false, "bare_ionisation_energy_eV": 6.08, "bare_electron_affinity_eV": 4.13}, "film": {"formula": "RuO2", "space_group": "P4_2/mnm", "lattice_lengths_A": [4.469, 4.469, 3.11], "face": "(100)", "cells_in_the_ending": 1, "outer_planes_before_relaxing": "O, Ru at 0.9 Å, O at 1.7 Å, O at 2.2 Å", "on_the_relaxed_bare_face": "each element's outermost atom lies at a depth of 0.0 Å for O and 0.9 Å for Ru", "note": "The lattice lengths are the unstrained crystal's, and the bare levels the strained film's.", "bare_work_function_eV": 5.76}, "fit": "1 cell of RuO₂(100) on 1 of BP(110), with [001] along [1-10], in 14.5 Å² and 46 atoms; the film is strained by +2.9% and +1.3% in the plane and −3.3% along its normal", "values": {"electron_barrier_eV": 1.44, "hole_barrier_eV": 0.51, "work_of_separation_J_per_m2": 4.57, "shortest_distance_across_A": 1.42, "interface_dipole_eV": 0.19}, "standard_errors": {}, "definitions": {"electron_barrier_eV": "The substrate's conduction edge less the Fermi level.", "hole_barrier_eV": "The Fermi level less the substrate's valence edge.", "work_of_separation_J_per_m2": "The energy to part the interface into two relaxed slabs, with the film still strained.", "shortest_distance_across_A": "The shortest distance between an atom of the substrate and one of the film.", "interface_dipole_eV": "How far joining raises the film's levels against the substrate's, from where a common vacuum level puts them."}, "search": ["the learned potential PET-MAD, with D3's dispersion, relaxed 32 placings, and has a work of separation of 4.56 J/m² for this one", "BP ends, before relaxing and in one cell of its face, in BP, BP at 1.6 Å", "RuO₂ ends, before relaxing and in one cell of its face, in O, Ru at 0.9 Å, O at 1.7 Å, O at 2.2 Å"], "other_endings": [], "bonding": "shortest distance across 1.42 Å (O–B, the film's atom first); contacts within 1.17 times their covalent radii and 0.7 Å of both atoms' shortest: O–B 6.9 per nm² at 1.42 Å, Ru–P 6.9 per nm² at 2.42 Å", "structure": {"cell_A": [[3.201, 0.0, 0.0], [0.0, 4.527, 0.0], [0.0, 0.0, 48.0]], "symbols": "B P B P B P B P B P B P B P B P B P B P B P B P B P B P O Ru O O Ru O O Ru O O Ru O O Ru O O Ru O", "substrate_atoms": 28, "positions_from_the_learned_potential_A": [[1.6, 2.03, 7.14], [0.0, 1.09, 6.67], [0.0, 0.0, 8.39], [1.6, 3.43, 8.41], [1.6, 2.26, 10.02], [0.0, 1.13, 10.01], [0.0, 0.0, 11.62], [1.6, 3.4, 11.62], [1.6, 2.26, 13.22], [0.0, 1.13, 13.22], [0.0, 0.0, 14.82], [1.6, 3.4, 14.82], [1.6, 2.26, 16.42], [0.0, 1.13, 16.42], [0.0, 0.0, 18.02], [1.6, 3.4, 18.02], [1.6, 2.26, 19.62], [0.0, 1.13, 19.62], [0.0, 0.0, 21.22], [1.6, 3.4, 21.22], [1.6, 2.26, 22.82], [3.2, 1.13, 22.81], [3.2, 4.53, 24.41], [1.6, 3.4, 24.42], [1.6, 2.27, 26.03], [3.2, 1.13, 25.99], [3.2, 0.02, 27.65], [1.6, 3.35, 27.68], [1.6, 3.51, 41.33], [3.2, 4.05, 40.42], [1.6, 0.48, 39.57], [3.2, 2.7, 39.12], [1.6, 1.88, 38.24], [3.2, 1.04, 37.37], [1.6, 3.31, 36.94], [3.2, 4.13, 36.07], [1.6, 0.4, 35.17], [3.2, 2.67, 34.8], [1.6, 1.85, 33.91], [3.2, 1.02, 33.05], [1.6, 3.27, 32.58], [3.2, 4.14, 31.73], [1.6, 0.46, 30.92], [0.0, 2.76, 30.34], [1.6, 1.9, 29.54], [3.2, 0.93, 28.75]], "relaxed_positions_A": [[1.6, 2.03, 7.14], [0.0, 1.09, 6.67], [0.0, 0.0, 8.39], [1.6, 3.43, 8.41], [1.6, 2.26, 10.02], [0.0, 1.13, 10.01], [0.0, 0.0, 11.62], [1.6, 3.4, 11.62], [1.6, 2.26, 13.22], [0.0, 1.13, 13.22], [0.0, 0.0, 14.82], [1.6, 3.4, 14.82], [1.6, 2.26, 16.42], [0.0, 1.13, 16.42], [0.0, 0.0, 18.02], [1.6, 3.4, 18.02], [1.6, 2.26, 19.62], [0.0, 1.13, 19.62], [0.0, 0.0, 21.22], [1.6, 3.4, 21.22], [1.6, 2.26, 22.83], [3.2, 1.13, 22.82], [3.2, 4.52, 24.42], [1.6, 3.39, 24.43], [1.6, 2.27, 26.05], [3.2, 1.13, 26.01], [3.2, 0.03, 27.69], [1.6, 3.39, 27.67], [1.6, 3.53, 41.32], [3.2, 4.07, 40.42], [1.6, 0.5, 39.57], [3.2, 2.72, 39.11], [1.6, 1.9, 38.23], [3.2, 1.07, 37.36], [1.6, 3.33, 36.93], [3.2, 4.15, 36.06], [1.6, 0.42, 35.16], [3.2, 2.69, 34.79], [1.6, 1.87, 33.91], [3.2, 1.05, 33.03], [1.6, 3.3, 32.61], [3.2, 4.15, 31.73], [1.6, 0.46, 30.91], [-0.0, 2.78, 30.36], [1.6, 1.91, 29.58], [3.2, 0.97, 28.75]], "largest_force_eV_per_A": 0.024}, "run_times": ["structure search with the learned potential PET-MAD and D3 (46 atoms): 102 s on 16 vCPUs (AMD EPYC).", "r²SCAN+rVV10 potentials and edges of a bulk crystal in our DFT code (2 atoms): 6 s on 16 vCPUs (Intel Xeon).", "HSE06 band edges of a bulk crystal in our DFT code (2 atoms): 7 s on 16 vCPUs (Intel Xeon).", "r²SCAN+rVV10 relaxation of a slab in our DFT code, 3 runs (18 to 46 atoms): 36 to 138 s each on 16 vCPUs (AMD EPYC, Intel Xeon).", "r²SCAN+rVV10 single point of a slab in our DFT code, 3 runs (18 to 46 atoms): 18 to 44 s each on 16 vCPUs (AMD EPYC, Intel Xeon)."]}